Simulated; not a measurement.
{"film": "amorphous In–Si oxide (In:Si = 5:1)", "defect": "one H in an oxygen vacancy", "series": "Single H atoms in oxygen vacancies in amorphous In–Si oxide (In:Si = 5:1), from site to site", "method": "Plane-wave PAW DFT in our DFT code, at the one k-point (¼, ¼, ¼) and at the film's own fixed lattice. r²SCAN found the structures, with the middle of a smooth cutoff at 330 eV in the searches and then at 540 eV. HSE06, DD-PBE0 and HISS are single points at those structures, at 510 eV. DD-PBE0 has 1/ε∞ = 0.274 of exact exchange, by the film's calculated ε∞, and HISS is a double range-separated hybrid. An even number of electrons was relaxed without spin, and then tested for a lower magnetic state in r²SCAN, but in the hybrids only at saddles with a narrow gap. \"HSE06, relaxed\" is no single point, but has each structure converged again in HSE06. At each charge DFT relaxed starting structures about the site, and for a full shell that stayed there a learned potential proposed more. The lowest form at the site was taken, which needn't be the lowest in the cell. Where hops were searched, it then settled, step by step, into any lower minimum that it reaches with its electrons kept, either over less than 0.2 eV or, if that minimum is no hop away, by a way no higher than its lowest hop. Values are for the settled form unless they say otherwise. Only forms with the H on metal were searched, and a hydroxyl beside trapped electrons may lie lower, as one did by 1.1 eV in r²SCAN in a cell of amorphous SnO₂. Further electrons count as the defect's if a metal within 4.2 Å of the H has a good share of them, so their trap may be a new bond beside it. Some starts at −1 moved metals, an O or the H by 1 to 3 Å to make room for one, and how fast such a form arises is unknown. The learned potential followed up only the first round of those starts, and only where that gave a new or lower form. A hop moves an O or H by over 1.5 Å to another site, or changes what an H is bonded to. It keeps any trapped electrons at every minimum and saddle on its way, and in r²SCAN has a barrier back of at least 0.15 eV. Its barrier is r²SCAN's highest saddle over the start, with no zero-point energy or correction for images. Where it has several, those within 0.1 eV of that one were tested too, and some lower ones, as where its prefactor is large. Its rate adds the waiting time over any of them that lengthens the wait by a quarter or more in some method. An untested one may still be the slowest. A rate is along that one way, and counts no time in any minimum but the start. A hop's end may fall further. A single hop may be undone, so these aren't the activation energies of diffusion. Climbing-image nudged elastic bands (NEBs) ran towards the likeliest neighbouring minima. A saddle was sought at each hump, and any that converged was relaxed down both sides, until saddles, or NEBs with no hump, joined the two ends, or a few rounds had run. The lowest hops found are given, with each sort of end in turn. Rates are from harmonic transition-state theory with quantum modes and no thermal expansion, times Skodje and Truhlar's tunnelling factor for a parabolic barrier. A prefactor is one saddle's rate divided by exp(−barrier/kT), so it includes the zero-point energy, which the barrier leaves out. Every method's rate has r²SCAN's prefactor, in which any other mode within 15 cm⁻¹ of zero counts as 15. The modes are the whole cell's, at the lower cutoff. Structures and charges are r²SCAN's. A metal counts as bonded to O and to H within 2.65 and 2.45 Å for In and 2.15 and 1.95 Å for Si. A bond to O is broken or made if it passes that by 0.15 Å on both sides. Coordinates are in Å from the O, the vacant site, the H or the middle of two H.", "film's_making": "The film is modelled by 6 cubic and periodic cells of 155 atoms, with no surface and no hydrogen of their own. They're fully oxidised (In at +3, Si at +4), so no cation dopes them, and they have no carriers. A learned potential cooled each from a melt, at 30 K/ps from 1,900 to 700 K, at no pressure. Its cations began mixed at random, and cells so small can't show whether they would separate. r²SCAN relaxed the cells to zero pressure, though a cube keeps a shear stress, mostly of 1 to 2 GPa, and aged them: it put a vacancy (neutral, and +2) or a proton at each O, or a hydride beside each metal atom, relaxed, undid that and relaxed again, and kept forms that were over 0.04 eV lower with no O–O or metal–metal bond. A wider search can still find lower ones. A sputtered or ALD film isn't made so, and its structure may differ.", "known_errors": "A random sample of defects was repeated, across some tens of amorphous oxides of In or Sn with various other cations. At the same structures, 55 r²SCAN barriers differed in VASP by 0.04 eV (root mean square; 5% of their mean). Against the RPA at the same structures, 227 barriers differed by 14% of their mean in r²SCAN, 8% in HSE06, 7% in DD-PBE0 and 18% in HISS (root mean squares). On average r²SCAN's were 7% lower, and HISS's 7% higher. The following tests are of the same methods in amorphous In–Ga–Zn oxides, and not in this film. At 34 sites r²SCAN's search was repeated with twice the effort and another seed. Of their 50 lowest barriers, 37 stayed within 0.05 eV. The rest moved by a median of 24%, and three several-fold, mostly as the defect began in another form. At the full cutoff and with opposite finite differences, 12 hops' r²SCAN prefactors moved by 0.08 of a decade (root mean square; 20%), but the harmonic approximation itself wasn't tested. Converged again in cells eight times as large, in r²SCAN at the lower cutoff, 61 barriers moved by 0.10 eV (root mean square; 12% of their mean), and most where the defect rearranges the film widely. Nine more had saddles whose filled level lay over r²SCAN's conduction edge or within 0.3 eV of it, and at least four of those ionised. Even with their electrons kept at the defect, the nine fell by 25% on average (17% in HSE06 at those structures), and two by over 75%.", "lab_check": "Nothing that this method gives for defects in this film has been checked against measurements. Against six measured amorphous oxides with Sn or Mg, HSE06's gaps were on average 31% too narrow, and HISS's and DD-PBE0's 12 and 15% off (root mean squares). What follows is of the same method in oxides of In, Ga and Zn alone. We found no measured barrier or rate that is known to be this defect's, so these values are unchecked. Models of films' anneals and transistors' drift that were built on like calculations have missed their tests against measurements.", "cell": {"atoms": "In50 Si10 O95", "side_Å": 12.69, "film's_density_g/cm³": 6.14}, "site": "cell 5, site 87 (In2Si), an O that was chosen at random, apart from its cell's others", "charges": [{"charge": "+1", "start": {"vacant_O_site_in_the_perfect_film": {"Bader_charge_e": -1.51, "electron's_potential_energy_over_the_mean_at_O_eV": 0.15}, "hydrogen_is": "H on metal", "hydrogen": [{"nearest_O_Å": 2.476, "Bader_charge_e": -0.72}]}, "search": "36 relaxations at neighbouring places, 26 NEBs and 33 saddles", "ionising": "It can give electrons to the conduction band, as it becomes a hydroxyl. In r²SCAN the lowest such way found has its top 2.24 eV over the start. That is only an upper bound, and has no rate, since the band lies well over its true edge at this k-point.", "hops": [{"hop": "H moves among the metals", "saddles_on_the_way": 1, "at_the_highest": "a rearrangement on the way", "H_moves_Å": [2.19], "film's_change": {"furthest_move": "O by 1.15 Å", "move_over_0.5_Å": "3 O, 1 Si and 1 In", "bonds_broken": "3 In–O", "bonds_made": "4 In–O and 1 Si–O"}, "saddle": {"its_unstable_mode_moves_most": "Si", "hydrogen": [{"nearest_O_Å": 2.499, "its_metals": "In at 1.91 Å (4 O), In at 2.19 Å (5 O)", "Bader_charge_e": -0.5}], "moving_O's_metals": "In at 2.11 Å (6 O), In at 2.17 Å (6 O), In at 2.54 Å (6 O)", "imaginary_wavenumber_cm⁻¹": 337}, "end": {"hydrogen_is": "H on metal", "hydrogen": [{"nearest_O_Å": 2.443, "its_metals": "In at 1.77 Å (5 O), In at 2.23 Å (5 O)", "Bader_charge_e": -0.42}]}, "end_over_the_start_eV": {"r²SCAN": 0.78, "HSE06": 0.7, "DD-PBE0": 0.71, "HISS": 0.77, "HSE06, relaxed": 0.68}, "barrier_eV": {"HSE06": 1.16, "DD-PBE0": 1.17, "HISS": 1.27, "HSE06, relaxed": 1.15}, "barrier's_range_across_methods": {"eV": 0.12, "percent_of_their_mean": 10}, "zero-point_change_eV": -0.08, "rates": {"100 °C": {"prefactor_THz": 230.0, "log10_of_the_rate_per_second": {"r²SCAN": -1.3, "HSE06": -1.2, "DD-PBE0": -1.4, "HISS": -2.8, "HSE06, relaxed": -1.2}, "range_in_decades": 1.6, "H's_rate_over_D's": 1.6}, "250 °C": {"prefactor_THz": 140.0, "log10_of_the_rate_per_second": {"r²SCAN": 3.0, "HSE06": 3.0, "DD-PBE0": 2.9, "HISS": 1.9, "HSE06, relaxed": 3.1}, "range_in_decades": 1.1, "H's_rate_over_D's": 1.3}, "400 °C": {"prefactor_THz": 110.0, "log10_of_the_rate_per_second": {"r²SCAN": 5.4, "HSE06": 5.4, "DD-PBE0": 5.3, "HISS": 4.5, "HSE06, relaxed": 5.4}, "range_in_decades": 0.9, "H's_rate_over_D's": 1.2}}}, {"hop": "H moves among the metals", "saddles_on_the_way": 3, "H_moves_Å": [1.85], "film's_change": {"furthest_move": "Si by 0.99 Å", "move_over_0.5_Å": "1 Si, 4 O and 2 In", "bonds_broken": "3 In–O", "bonds_made": "7 In–O and 1 Si–O"}, "saddle": {"its_unstable_mode_moves_most": "H", "hydrogen": [{"nearest_O_Å": 2.323, "its_metals": "In at 1.88 Å (5 O)", "Bader_charge_e": -0.47}], "imaginary_wavenumber_cm⁻¹": 407}, "end": {"hydrogen_is": "H on metal", "hydrogen": [{"nearest_O_Å": 2.265, "its_metals": "Si at 1.55 Å (4 O), In at 2.23 Å (5 O)", "Bader_charge_e": -0.68}]}, "end_over_the_start_eV": {"r²SCAN": 1.34, "HSE06": 1.32, "DD-PBE0": 1.34, "HISS": 1.45, "HSE06, relaxed": 1.3}, "barrier_eV": {"HSE06": 1.51, "DD-PBE0": 1.52, "HISS": 1.64, "HSE06, relaxed": 1.5}, "barrier's_range_across_methods": {"eV": 0.13, "percent_of_their_mean": 9}, "zero-point_change_eV": -0.08, "rates": {"100 °C": {"prefactor_THz": 62.0, "log10_of_the_rate_per_second": {"r²SCAN": -6.9, "HSE06": -6.7, "DD-PBE0": -6.8, "HISS": -8.3, "HSE06, relaxed": -6.5}, "range_in_decades": 1.8, "H's_rate_over_D's": 1.8}, "250 °C": {"prefactor_THz": 35.0, "log10_of_the_rate_per_second": {"r²SCAN": -1.2, "HSE06": -1.0, "DD-PBE0": -1.1, "HISS": -2.2, "HSE06, relaxed": -0.9}, "range_in_decades": 1.3, "H's_rate_over_D's": 1.5}, "400 °C": {"prefactor_THz": 27.0, "log10_of_the_rate_per_second": {"r²SCAN": 2.0, "HSE06": 2.1, "DD-PBE0": 2.0, "HISS": 1.2, "HSE06, relaxed": 2.2}, "range_in_decades": 1.0, "H's_rate_over_D's": 1.4}}}, {"hop": "from H on metal to a hydroxyl", "saddles_on_the_way": 1, "H_moves_Å": [1.95], "film's_change": {"furthest_move": "O by 0.93 Å", "move_over_0.5_Å": "3 O and 1 In", "bonds_broken": "4 In–O", "bonds_made": "3 In–O"}, "saddle": {"its_unstable_mode_moves_most": "H", "hydrogen": [{"nearest_O_Å": 1.364, "next_O_Å": 2.22, "between_those_O_Å": 2.66, "nearest_O's_metals": "In at 2.21 Å (5 O), In at 2.27 Å (6 O), In at 2.28 Å (6 O), In at 2.35 Å (6 O)", "its_metals": "Si at 1.88 Å (3 O), In at 2.05 Å (3 O), In at 2.32 Å (5 O)", "Bader_charge_e": -0.11}], "imaginary_wavenumber_cm⁻¹": 1334}, "end": {"hydrogen_is": "a hydroxyl", "hydrogen": [{"nearest_O_Å": 0.981, "next_O_Å": 2.39, "between_those_O_Å": 2.67, "nearest_O's_metals": "In at 2.24 Å (6 O), In at 2.30 Å (5 O), In at 2.33 Å (6 O), In at 2.44 Å (6 O)", "Bader_charge_e": 0.49}], "trapped_electrons": {"of_the_highest_filled_level": "In with 3 O has 16% (and gains 0.63 e), Si with 3 O has 14% (and gains 0.70 e)", "closest_of_those_metals": "In–Si at 2.69 Å, against 3.31 in the perfect film"}}, "end_over_the_start_eV": {"r²SCAN": 1.14, "HSE06": 1.14, "DD-PBE0": 1.16, "HISS": 1.36, "HSE06, relaxed": 1.12}, "barrier's_range_across_methods": {"eV": 0.45, "percent_of_their_mean": 24}, "zero-point_change_eV": -0.15, "rates": {"100 °C": {"prefactor_THz": 49000.0, "log10_of_the_rate_per_second": {"r²SCAN": -6.2, "HSE06": -7.9, "DD-PBE0": -8.5, "HISS": -12.4, "HSE06, relaxed": -7.7}, "range_in_decades": 6.1, "H's_rate_over_D's": 5.0}, "250 °C": {"prefactor_THz": 9800.0, "log10_of_the_rate_per_second": {"r²SCAN": -0.3, "HSE06": -1.5, "DD-PBE0": -2.0, "HISS": -4.7, "HSE06, relaxed": -1.4}, "range_in_decades": 4.4, "H's_rate_over_D's": 2.5}, "400 °C": {"prefactor_THz": 5300.0, "log10_of_the_rate_per_second": {"r²SCAN": 3.0, "HSE06": 2.1, "HISS": -0.4, "HSE06, relaxed": 2.2}, "range_in_decades": 3.4, "H's_rate_over_D's": 2.0}}, "notes": ["Its prefactor is unusually large, as the modes are much softer at the saddle. The harmonic rate may be too high."]}]}], "note_on_the_runs": "A run of rough relaxations has up to four, with the time of all and the steps of the longest.", "run_times": ["rough r²SCAN relaxations of a search, in our DFT code, 9 runs (155 atoms): 441 to 2,198 s each on 4 vCPUs (AMD EPYC, Intel Xeon).", "rough r²SCAN bands, with their saddles and descents, in our DFT code, 26 runs (155 atoms): 225 to 8,974 s each on 4 vCPUs (AMD EPYC, Intel Xeon).", "r²SCAN saddle search and single point, in our DFT code, 4 runs (155 atoms): 227 to 670 s each on 8 vCPUs (AMD EPYC, Intel Xeon).", "single points in HSE06, DD-PBE0, HISS, with the search for lower states, in our DFT code, 6 runs (155 atoms): 36 to 62 s each on one H100.", "HSE06 saddle search and single point, in our DFT code, 3 runs (155 atoms): 25 to 39 s each on one H100.", "r²SCAN relaxation and single point, in our DFT code, 3 runs (155 atoms): 340 to 534 s each on 8 vCPUs (Intel Xeon).", "HSE06 relaxation and single point, in our DFT code, 3 runs (155 atoms): 21 to 23 s each on one H100.", "the whole cell's rough r²SCAN force constants, by finite differences, in our DFT code, 4 runs (155 atoms): 135 to 188 s each on one H100."]}